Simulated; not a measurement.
{"material": "I-42d CuAlS₂(101) on Pnma LaLuO₃(100)", "family": "junctions of semiconductors and insulators", "design": {"substrate": "LaLuO3", "film": "CuAlS2", "fit": 1}, "method": "One abrupt interface between two stoichiometric slabs in vacuum, at 0 K, with the film strained to the substrate. Indices are on the axes of each space group's standard setting. Each crystal was relaxed beforehand in r²SCAN+rVV10 in VASP. The learned potential PET-MAD ranked its faces and endings, and with D3 chose the arrangement, and but for magnetic metals and some other magnets set the film's thinning and inner displacements and each slab's far face, which DFT holds as they are. r²SCAN+rVV10 in our DFT code (PAW, 480 eV, dipole correction) relaxed up to 6 Å on each side of the interface, and the same atoms of each slab alone, for up to three pairs of endings. The values are those of the pair with the highest work of separation less the cost of its two cuts, which is the potential's less what the bare slabs gain in DFT. Band edges are those of the unstrained bulk crystals in HSE06, plus any spin–orbit shift from r²SCAN in VASP, lined up by the atoms' potentials in each slab's middle, and followed to the interface along any field there.", "check_against_measurements": {"summary": "The valence offsets were compared with published measurements on 103 pairs, whatever face was measured, and the conduction offsets on 40, many of them derived from measured gaps. They were 0.91 and 0.93 eV off (root mean square). Half of the valence offsets were within 0.38 eV, but 19 missed by over 1 eV, and the worst by 3.9 eV. Sorted afterwards, those with a face that is said to be made neutral by a partly filled plane, or with a warning of a field, did no better than predicting no change, and those with a gap of over 6 eV were about 1.2 eV off. The work and the dipole are unchecked. About a fifth of the library was added after this comparison: most of its magnets, ordered alloys and semimetals, every crystal of over 24 atoms, and those with Pr, Nd or a noble gas.", "properties": {"valence offset": {"bar": "missed, with a mean error in a change of 0.92 eV, against a bar of 0.35 and 1.76 for predicting no change", "least_change_taken_as_resolved": "0.95 eV"}, "conduction offset": {"bar": "missed, with a mean error in a change of 0.70 eV, against a bar of 0.35 and 1.42 for predicting no change", "least_change_taken_as_resolved": "0.95 eV"}}}, "known_limit": "Where our DFT code holds a lanthanide's 4f shell in the core, it uses pslibrary's PAW files with an added f projector. That projector was set by agreement with VASP, so a repeat in VASP isn't wholly independent. Our DFT code often warns that a k-mesh, which is shifted off Γ, lacks the crystal's symmetry. For 107 bulk crystals with that warning, the HSE06 gaps were within 0.1 eV of VASP's. Its effect on the slabs is untested.", "warnings": ["The 4f electrons of Lu are held in the core, as for a trivalent atom, by pslibrary's PAW files with an added f projector that was set by agreement with VASP.", "Nothing tests how far the two crystals would react in time, or whether this interface could be grown. Other faces, endings or oxygen contents can give very different values."], "substrate": {"formula": "LaLuO3", "space_group": "Pnma", "lattice_lengths_A": [5.956, 8.295, 5.778], "face": "(100)", "cells_in_the_ending": 1, "outer_planes_before_relaxing": "O₂, LaLu₂O at 1.0 Å, LaO at 1.5 Å, O₂ at 2.3 Å", "on_the_relaxed_bare_face": "each element's outermost atom lies at a depth of 0.0 Å for O, 0.7 Å for La and 0.9 Å for Lu", "hse06_gap_eV": 6.56, "r2scan_rvv10_gap_without_spin_orbit_coupling_eV": 5.11, "spin_orbit_coupling_included": true, "bare_ionisation_energy_eV": 6.6, "bare_electron_affinity_eV": 0.04}, "film": {"formula": "CuAlS2", "space_group": "I-42d", "lattice_lengths_A": [5.277, 5.277, 10.446], "face": "(101)", "cells_in_the_ending": 1, "outer_planes_before_relaxing": "S, Al at 0.6 Å, S at 1.1 Å, Al at 1.7 Å", "on_the_relaxed_bare_face": "each element's outermost atom lies at a depth of 0.0 Å for S, 1.1 Å for Al and 2.8 Å for Cu", "note": "The lattice lengths are the unstrained crystal's, and the bare levels the strained film's.", "hse06_gap_eV": 3.14, "r2scan_rvv10_gap_without_spin_orbit_coupling_eV": 2.24, "spin_orbit_coupling_included": true, "bare_ionisation_energy_eV": 6.54, "bare_electron_affinity_eV": 3.41}, "fit": "3 cells of CuAlS₂(101) on 2 of LaLuO₃(100), with [13-1] along [01-1], in 95.9 Å² and 236 atoms; the film is strained by +4.8% and −1.3% in the plane and −2.0% along its normal", "values": {"valence_offset_eV": 2.36, "conduction_offset_eV": -1.06, "work_of_separation_J_per_m2": 1.56, "shortest_distance_across_A": 1.74, "interface_dipole_eV": 2.31, "alignment": "straddling (type I), with the lower conduction edge in CuAlS₂ and the higher valence edge in CuAlS₂"}, "standard_errors": {}, "definitions": {"valence_offset_eV": "The film's valence edge less the substrate's.", "conduction_offset_eV": "The film's conduction edge less the substrate's.", "work_of_separation_J_per_m2": "The energy to part the interface into two relaxed slabs, with the film still strained.", "shortest_distance_across_A": "The shortest distance between an atom of the substrate and one of the film.", "interface_dipole_eV": "How far joining raises the film's levels against the substrate's, from where a common vacuum level puts them."}, "search": ["the learned potential PET-MAD, with D3's dispersion, relaxed 32 placings of 2 pairs of endings, and has a work of separation of 1.60 J/m² for this one", "LaLuO₃ ends, before relaxing and in one cell of its face, in O₂, LaLu₂O at 1.0 Å, LaO at 1.5 Å, O₂ at 2.3 Å", "CuAlS₂ ends, before relaxing and in one cell of its face, in S, Al at 0.6 Å, S at 1.1 Å, Al at 1.7 Å"], "other_endings": ["in the same DFT with CuAlS₂ ending in Cu, S at 0.6 Å, Cu at 1.2 Å, S at 1.8 Å, which ranks 0.58 J/m² behind: valence offset +1.39 eV, conduction offset −2.03 eV, dipole +1.09 eV and work of separation 0.96 J/m², with a bare ionisation energy of 6.29 eV for CuAlS₂ and Cu–O nearest across (its joined cell's furthest atom, of O, moved 0.87 Å)"], "bonding": "shortest distance across 1.74 Å (Al–O, the film's atom first); contacts within 1.17 times their covalent radii and 0.7 Å of both atoms' shortest: Al–O 3.1 per nm² at 1.74–1.76 Å, S–Lu 4.2 per nm² at 2.80–3.41 Å, S–La 3.1 per nm² at 2.97–3.01 Å", "structure": {"cell_A": [[5.778, 8.295, 0.0], [-5.778, 8.295, 0.0], [0.0, 0.0, 51.84]], "symbols": "O O La O Lu Lu O La O O O O La O Lu Lu O La O O O O La O Lu Lu O La O O O O La O Lu Lu O La O O O O La O Lu Lu O La O O O O La O Lu Lu O La O O O O La O Lu Lu O La O O O O La O Lu Lu O La O O O O La O Lu Lu O La O O O O La O Lu Lu O La O O O O La O Lu Lu O La O O O O La O Lu Lu O La O O O O La O Lu Lu O La O O O O La O Lu Lu O La O O Cu S Cu S Al S Al S Cu S Cu S Al S Al S Cu S Cu S Al S Al S Cu S Cu S Al S Al S Cu S Cu S Al S Al S Cu S Cu S Al S Al S Cu S Cu S Al S Al S Cu S Cu S Al S Al S Cu S Cu S Al S Al S Cu S Cu S Al S Al S Cu S Cu S Al S Al S Cu S Cu S Al S Al S", "substrate_atoms": 140, "positions_from_the_learned_potential_A": [[-2.09, 12.31, 6.72], [-2.08, 8.43, 6.72], [2.97, 6.22, 7.36], [0.62, 2.07, 7.26], [5.63, 8.39, 7.62], [-0.15, 4.05, 7.62], [-0.54, 14.52, 7.77], [-2.91, 10.37, 7.72], [1.67, 4.7, 8.76], [1.67, 7.74, 8.76], [-1.07, 11.96, 9.44], [-1.07, 8.77, 9.44], [0.13, 6.22, 10.21], [-3.57, 10.37, 10.22], [-2.91, 8.3, 10.52], [2.87, 4.14, 10.52], [3.55, 6.22, 10.78], [-0.07, 10.37, 10.88], [1.13, 4.66, 11.73], [1.13, 7.78, 11.73], [-1.76, 11.93, 12.36], [-1.76, 8.81, 12.36], [2.81, 6.22, 13.24], [0.67, 2.07, 13.25], [0.0, 0.0, 13.53], [0.0, 4.15, 13.53], [-0.67, 14.52, 13.81], [-2.81, 10.37, 13.82], [1.76, 4.66, 14.71], [1.76, 7.78, 14.71], [-1.13, 11.93, 15.34], [-1.13, 8.81, 15.34], [0.08, 6.22, 16.22], [-3.56, 10.37, 16.23], [-2.89, 8.3, 16.51], [2.89, 4.15, 16.51], [3.56, 6.22, 16.79], [-0.08, 10.37, 16.8], [1.13, 4.66, 17.69], [1.13, 7.78, 17.69], [-1.76, 11.93, 18.31], [-1.76, 8.81, 18.31], [2.81, 6.22, 19.2], [0.67, 2.07, 19.21], [0.0, 0.0, 19.49], [0.0, 4.15, 19.49], [-0.67, 14.52, 19.77], [-2.81, 10.37, 19.78], [1.76, 4.66, 20.66], [1.76, 7.78, 20.66], [-1.16, 11.93, 21.27], [-1.11, 8.83, 21.28], [0.14, 6.25, 22.25], [-3.5, 10.35, 22.27], [-2.86, 8.27, 22.43], [2.87, 4.13, 22.43], [3.44, 6.22, 22.66], [-0.12, 10.43, 22.78], [1.18, 4.65, 23.74], [1.27, 7.81, 23.84], [-1.83, 12.05, 24.32], [-1.68, 8.67, 24.28], [2.86, 6.14, 25.04], [0.65, 1.99, 25.14], [0.06, 16.47, 25.43], [0.06, 4.11, 25.55], [-0.64, 14.53, 24.9], [-2.87, 10.33, 25.48], [2.04, 4.13, 26.55], [1.96, 8.83, 26.77], [-2.09, 4.01, 6.72], [3.69, 8.43, 6.72], [-2.81, 6.22, 7.36], [0.62, 10.37, 7.26], [-0.15, 8.39, 7.62], [-0.15, 12.35, 7.62], [-0.54, 6.22, 7.77], [2.86, 10.37, 7.72], [1.67, 12.99, 8.76], [-4.1, 7.74, 8.76], [-1.07, 3.67, 9.44], [4.71, 8.77, 9.44], [0.13, 14.52, 10.21], [2.21, 10.37, 10.22], [2.87, 8.3, 10.52], [2.87, 12.44, 10.52], [-2.23, 6.22, 10.78], [-0.07, 2.07, 10.88], [1.13, 12.95, 11.73], [-4.65, 7.78, 11.73], [-1.76, 3.64, 12.36], [4.02, 8.81, 12.36], [-2.97, 6.22, 13.24], [0.67, 10.37, 13.25], [0.0, 8.3, 13.53], [0.0, 12.44, 13.53], [-0.67, 6.22, 13.81], [2.97, 10.37, 13.82], [1.76, 12.95, 14.71], [-4.02, 7.78, 14.71], [-1.13, 3.64, 15.34], [4.65, 8.81, 15.34], [0.08, 14.52, 16.22], [2.22, 10.37, 16.23], [2.89, 8.3, 16.51], [-2.89, 4.15, 16.51], [-2.22, 6.22, 16.79], [-0.08, 2.07, 16.8], [1.13, 12.95, 17.69], [-4.65, 7.78, 17.69], [-1.76, 3.64, 18.31], [4.02, 8.81, 18.31], [-2.97, 6.22, 19.2], [0.67, 10.37, 19.21], [0.0, 8.3, 19.49], [0.0, 12.44, 19.49], [-0.67, 6.22, 19.77], [2.97, 10.37, 19.78], [1.76, 12.95, 20.66], [-4.02, 7.78, 20.66], [-1.16, 3.55, 21.22], [4.62, 8.84, 21.26], [0.02, 14.49, 22.33], [2.25, 10.37, 22.36], [2.91, 8.3, 22.45], [-2.86, 4.17, 22.36], [-2.17, 6.21, 22.61], [-0.08, 2.04, 22.77], [1.05, 12.74, 23.51], [-4.61, 7.88, 23.63], [-1.56, 3.73, 24.13], [4.12, 8.83, 24.22], [-2.73, 6.1, 25.03], [0.3, 10.45, 25.13], [0.09, 8.28, 25.61], [0.06, 12.6, 25.52], [-0.47, 6.19, 25.57], [2.68, 10.56, 25.17], [2.05, 12.68, 26.04], [-3.96, 7.43, 26.46], [2.63, 7.37, 44.52], [3.89, 8.96, 45.12], [5.17, 7.62, 43.88], [1.5, 11.31, 43.63], [3.32, 9.96, 43.23], [-0.73, 14.1, 42.57], [1.05, 7.29, 41.98], [2.76, 8.68, 41.41], [4.52, 7.28, 40.88], [0.44, 11.49, 40.25], [2.19, 10.07, 39.68], [3.95, 5.91, 39.07], [-0.12, 1.77, 38.52], [1.64, 8.63, 37.95], [3.38, 7.3, 37.37], [5.1, 8.67, 36.82], [1.08, 10.06, 36.23], [2.79, 5.96, 35.64], [4.54, 10.07, 35.07], [0.52, 8.68, 34.46], [2.23, 7.3, 33.9], [3.99, 8.63, 33.34], [-0.03, 15.61, 32.77], [1.66, 11.46, 32.18], [3.43, 10.08, 31.64], [-0.57, 14.21, 31.08], [1.01, 7.24, 30.46], [2.85, 8.57, 30.0], [4.64, 7.31, 29.42], [0.65, 11.34, 28.62], [2.29, 9.78, 28.21], [-1.59, 14.18, 27.74], [-3.15, 10.13, 44.52], [-1.89, 11.72, 45.12], [-0.61, 10.38, 43.88], [1.5, 5.78, 43.63], [-2.45, 12.72, 43.23], [-0.73, 8.57, 42.57], [1.05, 1.76, 41.98], [-3.02, 11.44, 41.41], [-1.26, 10.05, 40.88], [0.44, 5.96, 40.25], [2.19, 4.54, 39.68], [-1.83, 8.68, 39.07], [-0.12, 12.83, 38.52], [1.64, 3.1, 37.95], [-2.4, 10.06, 37.37], [-0.68, 11.44, 36.82], [1.08, 4.53, 36.23], [-2.98, 8.72, 35.64], [-1.24, 12.84, 35.07], [0.52, 3.15, 34.46], [-3.54, 10.07, 33.9], [-1.79, 11.4, 33.34], [-0.04, 10.08, 32.78], [1.67, 5.9, 32.21], [-2.35, 12.82, 31.6], [-0.64, 8.73, 31.07], [1.07, 1.85, 30.5], [-2.92, 11.46, 29.82], [-1.09, 10.19, 29.4], [0.51, 5.87, 28.7], [2.33, 4.66, 28.19], [-1.65, 8.8, 27.74], [-3.15, 4.6, 44.52], [-1.89, 6.19, 45.12], [-0.61, 4.85, 43.88], [-4.28, 8.55, 43.63], [-2.45, 7.19, 43.23], [-0.73, 3.04, 42.57], [1.05, 12.82, 41.98], [-3.02, 5.91, 41.41], [-1.26, 4.52, 40.88], [-5.33, 8.72, 40.25], [-3.59, 7.31, 39.68], [-1.83, 3.15, 39.07], [-0.12, 7.3, 38.52], [1.64, 14.16, 37.95], [-2.4, 4.53, 37.37], [-0.68, 5.91, 36.82], [-4.7, 7.29, 36.23], [2.79, 11.49, 35.64], [-1.24, 7.31, 35.07], [0.52, 14.21, 34.46], [2.23, 12.83, 33.9], [-1.79, 5.87, 33.34], [-0.05, 4.54, 32.76], [-4.09, 8.68, 32.19], [-2.38, 7.22, 31.52], [-0.67, 3.24, 31.03], [1.13, 12.79, 30.35], [-2.96, 5.94, 29.67], [-1.22, 4.51, 29.23], [-5.32, 8.74, 28.78], [-3.54, 7.56, 28.14], [-1.6, 2.88, 27.69]], "relaxed_positions_A": [[-2.09, 12.31, 6.72], [-2.08, 8.43, 6.72], [2.97, 6.22, 7.36], [0.62, 2.07, 7.26], [5.63, 8.39, 7.62], [-0.15, 4.05, 7.62], [-0.54, 14.52, 7.77], [-2.91, 10.37, 7.72], [1.67, 4.7, 8.76], [1.67, 7.74, 8.76], [-1.07, 11.96, 9.44], [-1.07, 8.77, 9.44], [0.13, 6.22, 10.21], [-3.57, 10.37, 10.22], [-2.91, 8.3, 10.52], [2.87, 4.14, 10.52], [3.55, 6.22, 10.78], [-0.07, 10.37, 10.88], [1.13, 4.66, 11.73], [1.13, 7.78, 11.73], [-1.76, 11.93, 12.36], [-1.76, 8.81, 12.36], [2.81, 6.22, 13.24], [0.67, 2.07, 13.25], [0.0, 0.0, 13.53], [0.0, 4.15, 13.53], [-0.67, 14.52, 13.81], [-2.81, 10.37, 13.82], [1.76, 4.66, 14.71], [1.76, 7.78, 14.71], [-1.13, 11.93, 15.34], [-1.13, 8.81, 15.34], [0.08, 6.22, 16.22], [-3.56, 10.37, 16.23], [-2.89, 8.3, 16.51], [2.89, 4.15, 16.51], [3.56, 6.22, 16.79], [-0.08, 10.37, 16.8], [1.13, 4.66, 17.69], [1.13, 7.78, 17.69], [-1.76, 11.93, 18.31], [-1.76, 8.81, 18.31], [2.81, 6.22, 19.2], [0.67, 2.07, 19.21], [0.0, 0.0, 19.49], [0.0, 4.15, 19.49], [-0.67, 14.52, 19.77], [-2.81, 10.37, 19.78], [1.76, 4.66, 20.66], [1.76, 7.78, 20.66], [-1.16, 11.94, 21.27], [-1.1, 8.82, 21.28], [0.13, 6.25, 22.27], [-3.48, 10.36, 22.29], [-2.85, 8.27, 22.42], [2.88, 4.14, 22.43], [3.43, 6.22, 22.65], [-0.1, 10.43, 22.76], [1.19, 4.63, 23.72], [1.27, 7.85, 23.82], [-1.82, 12.07, 24.3], [-1.67, 8.66, 24.27], [2.87, 6.16, 25.03], [0.65, 2.0, 25.12], [0.07, 16.48, 25.39], [0.08, 4.11, 25.52], [-0.62, 14.54, 24.88], [-2.86, 10.34, 25.45], [2.03, 4.13, 26.53], [1.94, 8.81, 26.74], [-2.09, 4.01, 6.72], [3.69, 8.43, 6.72], [-2.81, 6.22, 7.36], [0.62, 10.37, 7.26], [-0.15, 8.39, 7.62], [-0.15, 12.35, 7.62], [-0.54, 6.22, 7.77], [2.86, 10.37, 7.72], [1.67, 12.99, 8.76], [-4.1, 7.74, 8.76], [-1.07, 3.67, 9.44], [4.71, 8.77, 9.44], [0.13, 14.52, 10.21], [2.21, 10.37, 10.22], [2.87, 8.3, 10.52], [2.87, 12.44, 10.52], [-2.23, 6.22, 10.78], [-0.07, 2.07, 10.88], [1.13, 12.95, 11.73], [-4.65, 7.78, 11.73], [-1.76, 3.64, 12.36], [4.02, 8.81, 12.36], [-2.97, 6.22, 13.24], [0.67, 10.37, 13.25], [0.0, 8.3, 13.53], [0.0, 12.44, 13.53], [-0.67, 6.22, 13.81], [2.97, 10.37, 13.82], [1.76, 12.95, 14.71], [-4.02, 7.78, 14.71], [-1.13, 3.64, 15.34], [4.65, 8.81, 15.34], [0.08, 14.52, 16.22], [2.22, 10.37, 16.23], [2.89, 8.3, 16.51], [-2.89, 4.15, 16.51], [-2.22, 6.22, 16.79], [-0.08, 2.07, 16.8], [1.13, 12.95, 17.69], [-4.65, 7.78, 17.69], [-1.76, 3.64, 18.31], [4.02, 8.81, 18.31], [-2.97, 6.22, 19.2], [0.67, 10.37, 19.21], [0.0, 8.3, 19.49], [0.0, 12.44, 19.49], [-0.67, 6.22, 19.77], [2.97, 10.37, 19.78], [1.76, 12.95, 20.66], [-4.02, 7.78, 20.66], [-1.16, 3.56, 21.22], [4.63, 8.82, 21.26], [0.02, 14.5, 22.33], [2.26, 10.37, 22.35], [2.92, 8.3, 22.44], [-2.86, 4.17, 22.36], [-2.19, 6.21, 22.61], [-0.07, 2.05, 22.76], [1.07, 12.73, 23.51], [-4.6, 7.89, 23.62], [-1.56, 3.74, 24.13], [4.11, 8.81, 24.22], [-2.71, 6.11, 25.04], [0.27, 10.45, 25.13], [0.09, 8.29, 25.58], [0.06, 12.61, 25.48], [-0.42, 6.19, 25.5], [2.68, 10.56, 25.17], [2.03, 12.69, 26.02], [-3.97, 7.47, 26.45], [2.61, 7.35, 44.53], [3.87, 8.95, 45.13], [5.15, 7.61, 43.9], [1.49, 11.3, 43.65], [3.31, 9.95, 43.24], [-0.74, 14.09, 42.59], [1.04, 7.28, 42.0], [2.74, 8.66, 41.42], [4.51, 7.27, 40.89], [0.43, 11.48, 40.27], [2.17, 10.06, 39.69], [3.93, 5.9, 39.09], [-0.13, 1.76, 38.53], [1.62, 8.62, 37.97], [3.36, 7.29, 37.38], [5.08, 8.66, 36.83], [1.06, 10.05, 36.24], [2.78, 5.95, 35.65], [4.52, 10.06, 35.08], [0.5, 8.67, 34.47], [2.22, 7.29, 33.92], [3.97, 8.62, 33.35], [-0.04, 15.6, 32.79], [1.64, 11.46, 32.19], [3.41, 10.07, 31.65], [-0.58, 14.21, 31.09], [1.0, 7.23, 30.46], [2.84, 8.55, 29.99], [4.64, 7.3, 29.41], [0.65, 11.32, 28.59], [2.27, 9.74, 28.19], [-1.6, 14.17, 27.73], [-3.17, 10.12, 44.53], [-1.9, 11.71, 45.13], [-0.62, 10.37, 43.9], [1.49, 5.77, 43.65], [-2.47, 12.71, 43.24], [-0.74, 8.56, 42.59], [1.04, 1.75, 42.0], [-3.04, 11.43, 41.42], [-1.27, 10.03, 40.89], [0.43, 5.95, 40.27], [2.17, 4.53, 39.69], [-1.85, 8.67, 39.09], [-0.13, 12.82, 38.53], [1.62, 3.09, 37.97], [-2.41, 10.05, 37.38], [-0.69, 11.43, 36.83], [1.06, 4.52, 36.24], [-3.0, 8.71, 35.65], [-1.26, 12.83, 35.08], [0.5, 3.14, 34.47], [-3.56, 10.06, 33.92], [-1.8, 11.38, 33.35], [-0.05, 10.07, 32.79], [1.65, 5.89, 32.22], [-2.36, 12.82, 31.62], [-0.66, 8.73, 31.07], [1.07, 1.84, 30.51], [-2.92, 11.45, 29.82], [-1.09, 10.17, 29.39], [0.5, 5.85, 28.69], [2.32, 4.64, 28.18], [-1.65, 8.79, 27.72], [-3.17, 4.59, 44.53], [-1.9, 6.18, 45.13], [-0.62, 4.84, 43.9], [-4.29, 8.54, 43.65], [-2.47, 7.18, 43.24], [-0.74, 3.03, 42.59], [1.04, 12.81, 42.0], [-3.04, 5.9, 41.42], [-1.27, 4.5, 40.89], [-5.35, 8.71, 40.27], [-3.61, 7.3, 39.69], [-1.85, 3.14, 39.09], [-0.13, 7.29, 38.53], [1.62, 14.15, 37.97], [-2.41, 4.52, 37.38], [-0.69, 5.9, 36.83], [-4.72, 7.28, 36.24], [2.78, 11.48, 35.65], [-1.26, 7.3, 35.08], [0.5, 14.2, 34.47], [2.22, 12.82, 33.92], [-1.8, 5.85, 33.35], [-0.06, 4.53, 32.77], [-4.11, 8.67, 32.2], [-2.39, 7.21, 31.53], [-0.69, 3.23, 31.04], [1.12, 12.78, 30.33], [-2.96, 5.93, 29.65], [-1.23, 4.49, 29.22], [-5.33, 8.74, 28.78], [-3.55, 7.56, 28.13], [-1.6, 2.86, 27.67]], "largest_force_eV_per_A": 0.021}, "run_times": ["structure search with the learned potential PET-MAD and D3 (236 atoms): 387 s on 16 vCPUs (AMD EPYC).", "r²SCAN+rVV10 potentials and edges of a bulk crystal in our DFT code (20 atoms): 13 s on 16 vCPUs (AMD EPYC).", "HSE06 band edges of a bulk crystal in our DFT code (20 atoms): 108 s on 60 vCPUs (AMD EPYC).", "r²SCAN+rVV10 potentials and edges of a bulk crystal in our DFT code (8 atoms): 6 s on 16 vCPUs (AMD EPYC).", "HSE06 band edges of a bulk crystal in our DFT code (8 atoms): 15 s on 16 vCPUs (AMD EPYC).", "r²SCAN+rVV10 relaxation of a slab in our DFT code, 4 runs (140 to 236 atoms): 644 to 5,586 s each on 16 vCPUs (AMD EPYC).", "r²SCAN+rVV10 single point of a slab in our DFT code, 3 runs (140 to 236 atoms): 311 to 1,430 s each on 16 vCPUs (AMD EPYC, Intel Xeon).", "r²SCAN+rVV10 relaxation of a slab in our DFT code, 2 runs (96 atoms): 53 to 95 s each on 16 vCPUs (AMD EPYC).", "r²SCAN+rVV10 single point of a slab in our DFT code, 2 runs (96 atoms): 28 to 50 s each on 16 vCPUs (AMD EPYC)."]}